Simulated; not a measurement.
{"formula": "Rb2Zn3Se4", "space_group": "Ibam", "property": "effective masses", "method": {"name": "r²SCAN+rVV10 without spin–orbit coupling or phonons, as the bare bands' conductivity masses, averaged over each edge's carriers at 300 K", "program": "The DFT code and BoltzTraP2 26.3.1", "known_error": "In our tests against HSE06 with spin–orbit coupling, r²SCAN's mean masses were 8% off for the electrons of 12 semiconductors and 13% off for the holes of nine, which were mostly too light."}, "notes": ["A carrier's mass is the harmonic mean over directions.", "The distance to the next band is the least at one k-point, among the states within 0.1 eV of the edge.", "The remaining notes are on the crystal's structure and ground state.", "The gap in r²SCAN+rVV10 is typically 20 to 30% too narrow, by our tests."], "structure": {"cell": {"a": 5.91, "b": 11.535, "c": 13.903}, "sites": [["Rb", "8j", 0.2321, 0.3782, 0], ["Zn", "4a", 0, 0, 0.25], ["Zn", "8g", 0, 0.2717, 0.25], ["Se", "16k", 0.2257, 0.1308, 0.1473]], "relaxed_in": "r²SCAN+rVV10", "starting_structure": "a guess, made by putting other elements into another crystal's structure, and relaxing or resizing it with learned potentials"}, "values": {"electron_mass_mₑ": 0.22, "electron_masses_by_direction_mₑ": {"along c": 0.21, "along a": 0.22, "along b": 0.23}, "electron_density_of_states_mass_mₑ": 0.22, "effective_density_of_conduction_states_at_300_K_per_cm3": 2.5e+18, "conduction_bottom_at": "Γ", "distance_to_the_next_conduction_band_eV": 0.83, "hole_mass_mₑ": 1.7, "hole_masses_by_direction_mₑ": {"along a": 1.6, "along c": 1.7, "along b": 1.8}, "hole_density_of_states_mass_mₑ": 4.6, "effective_density_of_valence_states_at_300_K_per_cm3": 2.5e+20, "valence_top_at": "Γ", "distance_to_the_next_valence_band_eV": 0.0}, "ground_state": {"method": "r²SCAN+rVV10", "program": "dft", "energy_above_hull_meV_per_atom": 0, "magnetic_order": "none"}, "run_times": {"this_property": ["r²SCAN+rVV10 single point with band energies, 6 runs (18 atoms, 24 k-points): from 17 s (bands at 30 k-points) to 1.7 min (bands at 320 k-points) on 16 vCPUs, summing to 5.4 min.", "BoltzTraP2, band interpolation and Boltzmann transport (18 atoms, 6 bands, 683 irreducible k-points): 15 s on 4 vCPUs (Intel Xeon).", "Together these used 88 vCPU-minutes."]}}